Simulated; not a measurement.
{"reaction": "Ta(CH3O)5 + CH3 → Ta(CH3O)4(HCHO) + CH4", "what": "Abstraction in the gas: CH3 takes H from C.", "about": "One reaction of two uncharged molecules in the gas. The first is a precursor for atomic layer or chemical vapour deposition, a fragment of one or the product of its earlier exchanges, and the other a co-reactant, etchant, by-product or radical that it may meet. Such reactions run where doses overlap, and are only analogues of those on a surface. The reaction was listed by rule, so the same pair may react faster in another way, and its molecules may never have been made. Each is taken as a monomer, though some, such as BH3 and many of Al's, dimerise. Formulas show which atoms are joined, and no multiple bonds.", "method": {"program": "PySCF 2.15.1, in Gaussian basis sets with density fitting. Elements beyond Kr have scalar-relativistic core potentials, and lighter ones no relativity.", "search": "The learned potential OrbMol-v2 searched each molecule's shapes, conformers and spins. It sought the path from random guesses with the bonds half made, and by drawing the free molecules together, and followed each saddle down on both sides. Isomers of one complex are taken to interconvert freely.", "structures": "The lowest few forms of each molecule and the lowest path's saddles were relaxed in ωB97X-D3(BJ), in def2-TZVP with def2-SVP on C and H. So were that path's intermediates, and the reactants' complex and the deepest one where the potential binds them by over 34 kJ/mol, in one whole spin. That functional also gave the harmonic vibrations (by finite differences), the dipoles, the Mayer bond orders and the Hirshfeld charges, whose free atoms are spherical, spin-restricted Hartree–Fock ones.", "energies": "Single points on those structures in def2-TZVPD, with no counterpoise correction. ωB97M-V is the main method, and each molecule has the spin that is lowest in it. Open shells are unrestricted, and so is a singlet saddle, pair's complex or molecule with a partly filled d shell, where ωB97X-D3(BJ) finds that lower. Those states were tested for stability only in that functional, from which the others start. The d⁰ molecules of Cr, Ru and Os were tested too, unless a doubt says otherwise, but are taken as open shells only where all four functionals prefer that by 8 kJ/mol or more, since exact exchange favours it. Other singlet molecules are restricted and untested. r²SCAN has no exact exchange, and usually puts barriers too low. Spin–orbit coupling is left out, but for the levels of free O, OH and halogen atoms, which are from separate first-order PBE0 runs in our DFT code.", "thermal_terms": "Ideal gases at 1 bar, of rigid rotors with unscaled harmonic vibrations, each in one conformer. The entropy of modes under about 100 cm⁻¹ is damped by Grimme's formula. All the methods share these terms.", "rates": "Transition-state theory from the free reactants over each saddle, with Eckart's tunnelling. That is in series with their meeting, as hard spheres 5 Å across, and with the products' parting, by detailed balance with such a meeting (or for a single product, with its falling apart at kT/h). They're forward rates, in the limit of high pressure, with any complex in a steady state. An error of 10 kJ/mol changes one eightfold at 300 °C. The shared entropies' error can be tenfold too, and isn't in the spread."}, "known_errors": ["Against measurements on small molecules, ωB97M-V missed three of our five marks. Its reaction enthalpies are off by 7 kJ/mol on average (8%) in 27 cases with no transition metal, which passed, and by 20 (24%) in 14 with one, which missed. Its 16 rates of abstraction are off threefold on average, which passed. Its 12 other rates are off twentyfold, and their changes between like cases by 106%, which missed. The worst are its only two of transition metals: Ti(NMe2)4 with NH3 is ten million times too slow, for no known reason, and Fe(CO)4 with H2, which changes spin, 20,000 times too fast. Its 20 activation energies are off by 7 kJ/mol (42%), which missed. In that order CCSD(T), which lacks that Ti case, is off by 6%, 16%, elevenfold, eightfold and 21%. Four more cases have no calculated rate. Nearly all the rates are of silanes and germanes, and none is of Mo, W, Ru, Rh or Ir, nor of an exchange between centres, a silylation, an addition to an oxo or a transfer of O.", "In 47 random cases with a rate, most of them small, a separate search from other random starts gave one over ten times higher in 1 (2%), by 300,000 times, and over ten times lower in 2.", "DFT refines only the potential's lowest saddle for a stage, unless that fails. "], "molecules": {"Ta(CH3O)5": {"spin": "singlet", "reacting_bonds": ["C–H 1.10 Å, order 0.96"], "charges_e": ["Ta +0.87", "C -0.03"], "dipole_D": 1.15, "symmetry_number": 1}, "CH3": {"spin": "doublet", "dipole_D": 0.0, "symmetry_number": 6}, "Ta(CH3O)4(HCHO)": {"spin": "doublet", "charges_e": ["Ta +0.88"], "dipole_D": 0.64, "symmetry_number": 1}, "CH4": {"spin": "singlet", "reacting_bonds": ["C–H 1.10 Å, order 1.00"], "dipole_D": 0.0, "symmetry_number": 12}}, "reaction_enthalpy_at_298_K_kJ_mol": {"ωB97M-V": -48.0, "PW6B95-D3(BJ)": -54.8, "PBE0-D3(BJ)": -51.0, "r²SCAN-D4": -50.2, "range": "6.8 kJ/mol, 13% of their mean size", "signs": "agree"}, "of_which_zero_point_kJ_mol": 1.6, "reaction_entropy_at_298_K_J_mol_K": -1.6, "ωB97M-V_reaction_free_energy_at_1_bar_kJ_mol": {"100 °C": -47.4, "200 °C": -47.1, "300 °C": -46.8, "400 °C": -46.4}, "paths": [{"whole_spin": "doublet", "tries": 224, "path": "The lowest found. A lower one may exist.", "stages": [{"saddle_between": "the reactants' complex and the products' complex, by descents on the potential, whose saddle is like this one", "imaginary_mode_cm-1": "1730i", "enthalpy_over_the_free_reactants_at_298_K_kJ_mol": {"ωB97M-V": 38.3, "PW6B95-D3(BJ)": 26.6, "PBE0-D3(BJ)": 23.3, "r²SCAN-D4": 22.6, "range": "15.7 kJ/mol, 57% of their mean size", "signs": "agree"}, "of_which_zero_point_kJ_mol": -1.7, "entropy_at_298_K_J_mol_K": -149.6, "parting": ["C–H 1.30 Å, order 0.59"], "forming": ["C–H 1.42 Å, order 0.47"], "charge_on_the_first_reactants_atoms_e": 0.03, "spin_on_them": 0.47, "structure_Å": "Ta 0.00 0.00 0.00; C -2.04 2.22 0.03; H -1.48 2.83 0.75; H -2.87 1.52 0.73; H -2.66 2.83 -0.65; O -1.25 1.32 -0.67; C 2.74 -0.03 -1.39; H 2.23 -0.56 -2.21; H 3.14 0.93 -1.78; H 3.58 -0.64 -1.02; O 1.85 0.23 -0.33; C -0.46 0.86 3.02; H 0.35 1.16 3.71; H -0.82 -0.15 3.30; H -1.30 1.57 3.13; O 0.01 0.85 1.70; C -0.94 -2.89 0.48; H -0.41 -3.63 1.10; H -2.02 -3.04 0.61; H -0.68 -3.06 -0.58; O -0.59 -1.59 0.90; C -1.19 -1.01 -2.73; H -1.83 -1.89 -2.56; H -1.83 -0.11 -2.78; H -0.68 -1.13 -3.70; O -0.25 -0.87 -1.70; C -3.64 0.55 1.41; H -2.94 -0.29 1.56; H -4.46 0.32 0.72; H -3.96 1.02 2.34"}], "lowest_complexes_found": [{"what": "the reactants' complex", "enthalpy_over_the_free_reactants_at_298_K_kJ_mol": {"ωB97M-V": -7.2, "PW6B95-D3(BJ)": -7.6, "PBE0-D3(BJ)": -7.0, "r²SCAN-D4": -6.4, "range": "1.2 kJ/mol, of values near zero", "signs": "agree"}, "entropy_at_298_K_J_mol_K": -110.0, "parting": ["C–H 1.10 Å, order 0.96"], "forming": ["C–H 2.88 Å, order 0.00"], "charge_on_the_first_reactants_atoms_e": -0.02, "spin_on_them": 0.04}]}], "rates": {"°C": [100, 200, 300, 400], "log10_rate_constant_cm3_per_molecule_and_s": {"ωB97M-V": [-18.7, -17.8, -17.1, -16.5], "PW6B95-D3(BJ)": [-17.1, -16.5, -16.0, -15.6], "PBE0-D3(BJ)": [-16.7, -16.2, -15.7, -15.4], "r²SCAN-D4": [-16.6, -16.1, -15.7, -15.3], "range": [2.1, 1.7, 1.4, 1.2]}, "ωB97M-V_log10_chance_per_collision": [-9.4, -8.6, -7.9, -7.4], "ωB97M-V_limited_at_300_°C_by": "a saddle", "ωB97M-V_tunnelling_factor_at_the_highest_saddle": [9.0, 3.6, 2.4, 1.9]}, "run_times": ["search over shapes, conformers and spins, with the learned potential OrbMol-v2, 2 runs (25 to 26 atoms): 161 to 218 s each on 16 vCPUs (AMD EPYC).", "ωB97X-D3(BJ) relaxations and vibrations, and single points in four functionals, in PySCF, 2 runs (25 to 26 atoms): 2,160 to 6,049 s each on 16 vCPUs (AMD EPYC).", "search over shapes, conformers and spins, with the learned potential OrbMol-v2, 2 runs (4 to 5 atoms): 9 to 13 s each on 4 vCPUs (AMD EPYC, Intel Xeon).", "ωB97X-D3(BJ) relaxations and vibrations, and single points in four functionals, in PySCF, 2 runs (4 to 5 atoms): 15 to 17 s each on 4 vCPUs (AMD EPYC).", "search for a reaction's path, with the learned potential OrbMol-v2, 2 runs (30 atoms): 753 to 857 s each on 16 vCPUs (Intel Xeon).", "ωB97X-D3(BJ) saddle search and vibrations, and single points in four functionals, in PySCF (30 atoms): 7,175 s on 16 vCPUs (AMD EPYC).", "ωB97X-D3(BJ) relaxation of a complex, its vibrations, and single points in four functionals, in PySCF (30 atoms): 8,083 s on 16 vCPUs (Intel Xeon)."]}